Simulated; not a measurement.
{"material": "Fm-3m Cu(110) on Pnma LaYO₃(001)", "family": "metals on semiconductors and insulators", "design": {"substrate": "LaYO3", "film": "Cu", "fit": 1}, "method": "One abrupt interface between two stoichiometric slabs in vacuum, at 0 K, with the film strained to the substrate. Indices are on the axes of each space group's standard setting. Each crystal was relaxed beforehand in r²SCAN+rVV10 in VASP. The learned potential PET-MAD ranked its faces and endings, and with D3 chose the arrangement, and but for magnetic metals and some other magnets set the film's thinning and inner displacements and each slab's far face, which DFT holds as they are. r²SCAN+rVV10 in our DFT code (PAW, 480 eV, dipole correction) relaxed up to 6 Å on each side of the interface, and the same atoms of each slab alone, for up to three pairs of endings. The values are those of the pair with the highest work of separation less the cost of its two cuts, which is the potential's less what the bare slabs gain in DFT. That pair's bare substrate is then looked up in a table, made once beforehand, of the slabs that this library's calculations relaxed for the same cut of that face. The lowest in the same cell and on the same k-mesh is taken, unless one on another mesh, or in a smaller cell that tiles this one, is clearly lower. Any with more paired anions is passed over. The table's slab is run as it stands, in this cell and on this k-mesh, and here it's 0.09 J/m² lower than the search's own. So the work of separation, the substrate's bare levels and the dipole are that slab's. The bare film is the search's own, and may not be its lowest. The field that carries the joined cell's band edges to the interface is still fitted with the search's own slab. Band edges are those of the unstrained bulk crystals in HSE06, plus any spin–orbit shift, lined up by the atoms' potentials in each slab's middle, and followed to the interface along any field there. The spin–orbit shifts of LaYO₃ are from r²SCAN in VASP.", "check_against_measurements": {"summary": "The barriers were compared with published measurements on 249 pairs, whatever face was measured and with a pair's two barriers related by its measured gap, and were 0.45 eV off for electrons and 0.53 for holes (root mean square), with the largest misses on wide gaps. Their differences between two substrates under one metal beat predicting none, though for electrons only narrowly without the gaps of over 5 eV, but those between two metals on one substrate didn't: they were 0.44 eV off against 0.38, though 70% of those measured at 0.2 eV or more had the right sign. The works were compared with those of 62 pairs, mostly from liquid drops on ceramics or glass and then raised by 28% (the median by which the solid metals' calculated surface energies exceed their liquids' measured surface tensions), and were 0.76 J/m² too high on average, most of all on nitrides, SiC and diamond, and their differences were worse than predicting none (1.04 against 0.54 J/m²). The dipole is unchecked. Where two metals' barriers were calculated to differ by 0.65 eV or more, the measured difference was typically a third of that, so a ranking of metals is the calculation's, and may not hold in real contacts. The 25 electron barriers that were calculated at 0.6 eV or less, with 1.5 eV or more for holes, were 0.5 eV too low on average. About a fifth of the library was added after this comparison: most of its magnets, ordered alloys and semimetals, every crystal of over 24 atoms, and those with Pr, Nd or a noble gas. Eleven electron barriers with those metals, seven of them Cr's, were then 0.77 eV off, or 0.43 without Cr on BN, which was 2.2 eV too low. Three more were stopped unfinished.", "properties": {"electron barrier": {"bar": "missed, with an error in a change of substrate of 0.63 eV, against a bar of 0.40 and 1.31 for predicting no change", "least_change_taken_as_resolved": "0.65 eV"}, "hole barrier": {"bar": "missed, with an error in a change of substrate of 0.80 eV, against a bar of 0.40 and 1.71 for predicting no change", "least_change_taken_as_resolved": "0.8 eV"}}, "failed": {"a barrier's change between two metals on one substrate": "an error of 0.44 eV, against a bar of 0.40 and 0.38 for predicting no change", "work of separation": "an error in a change of 1.04 J/m², against a bar of 0.45 and 0.54 for predicting no change"}}, "known_limit": "Against measurements of liquid metals on crystals with a gap, this method's works of separation did worse than predicting no change. They are those of ideal, clean faces, and can be many times the measured ones, above all on diamond, SiC and nitrides.", "warnings": ["Nothing tests how far the two crystals would react in time, or whether this interface could be grown. Other faces, endings or oxygen contents can give very different values."], "caution": "Some of these results are doubtful; see the notes after them.", "substrate": {"formula": "LaYO3", "space_group": "Pnma", "lattice_lengths_A": [6.075, 8.487, 5.868], "face": "(001)", "cells_in_the_ending": 1, "outer_planes_before_relaxing": "O₂, O at 0.4 Å, La₂Y₂ at 1.1 Å, O at 1.9 Å", "on_the_relaxed_bare_face": "each element's outermost atom lies at a depth of 0.0 Å for O, 0.5 Å for La and 0.8 Å for Y", "hse06_gap_eV": 6.29, "r2scan_rvv10_gap_without_spin_orbit_coupling_eV": 4.99, "spin_orbit_coupling_included": true, "bare_ionisation_energy_eV": 6.17, "bare_electron_affinity_eV": -0.12}, "film": {"formula": "Cu", "space_group": "Fm-3m", "lattice_lengths_A": [3.569, 3.569, 3.569], "face": "(110)", "cells_in_the_ending": 1, "outer_planes_before_relaxing": "Cu, Cu at 1.3 Å, Cu at 2.5 Å", "note": "The lattice lengths are the unstrained crystal's, and the bare levels the strained film's.", "bare_work_function_eV": 4.56}, "fit": "6 cells of Cu(110) on 1 of LaYO₃(001), with [1-1-1] along [100], in 51.6 Å² and 130 atoms; the film is strained by −1.7% and −2.9% in the plane and +2.5% along its normal", "values": {"electron_barrier_eV": 2.77, "hole_barrier_eV": 3.53, "work_of_separation_J_per_m2": 1.57, "shortest_distance_across_A": 2.02, "interface_dipole_eV": 1.91}, "standard_errors": {}, "definitions": {"electron_barrier_eV": "The substrate's conduction edge less the Fermi level.", "hole_barrier_eV": "The Fermi level less the substrate's valence edge.", "work_of_separation_J_per_m2": "The energy to part the interface into two relaxed slabs, with the film still strained.", "shortest_distance_across_A": "The shortest distance between an atom of the substrate and one of the film.", "interface_dipole_eV": "How far joining raises the film's levels against the substrate's, from where a common vacuum level puts them."}, "search": ["the learned potential PET-MAD, with D3's dispersion, relaxed 32 placings, and has a work of separation of 1.87 J/m² for this one, against its own bare slabs", "LaYO₃ ends, before relaxing and in one cell of its face, in O₂, O at 0.4 Å, La₂Y₂ at 1.1 Å, O at 1.9 Å"], "other_endings": [], "bonding": "shortest distance across 2.02 Å (Cu–O, the film's atom first); contacts within 1.17 times their covalent radii and 0.7 Å of both atoms' shortest: Cu–O 9.7 per nm² at 2.02–2.25 Å, Cu–Y 5.8 per nm² at 3.11–3.68 Å, Cu–La 5.8 per nm² at 3.28–3.79 Å", "structure": {"cell_A": [[6.075, 0.0, 0.0], [0.0, 8.487, 0.0], [0.0, 0.0, 46.08]], "symbols": "O O O La Y Y La O O O O O O La Y Y La O O O O O O La Y Y La O O O O O O La Y Y La O O O O O O La Y Y La O O O O O O La Y Y La O O O O O O La Y Y La O O O Cu Cu Cu Cu Cu Cu Cu Cu Cu Cu Cu Cu Cu Cu Cu Cu Cu Cu Cu Cu Cu Cu Cu Cu Cu Cu Cu Cu Cu Cu Cu Cu Cu Cu Cu Cu Cu Cu Cu Cu Cu Cu Cu Cu Cu Cu Cu Cu Cu Cu Cu Cu Cu Cu Cu Cu Cu Cu Cu Cu", "substrate_atoms": 70, "positions_from_the_learned_potential_A": [[2.26, 4.06, 6.97], [2.26, 0.18, 6.96], [0.55, 6.37, 7.38], [3.26, 2.12, 7.67], [0.22, 8.47, 7.83], [0.23, 4.27, 7.83], [2.94, 6.37, 7.49], [5.65, 2.12, 7.97], [4.31, 4.89, 8.86], [4.3, 7.84, 8.86], [1.01, 4.53, 9.78], [1.01, 8.21, 9.78], [2.72, 2.12, 9.91], [5.75, 6.36, 10.55], [3.07, 8.47, 10.64], [3.07, 4.26, 10.64], [0.36, 2.12, 10.82], [3.39, 6.37, 11.43], [4.9, 3.66, 11.8], [4.9, 0.59, 11.8], [1.86, 3.66, 12.48], [1.86, 0.59, 12.48], [0.36, 6.37, 12.84], [3.34, 2.12, 13.51], [0.0, 0.0, 13.61], [0.0, 4.24, 13.61], [2.74, 6.37, 13.7], [5.71, 2.12, 14.37], [4.22, 4.83, 14.73], [4.22, 7.9, 14.73], [1.18, 4.83, 15.41], [1.18, 7.9, 15.41], [2.67, 2.12, 15.78], [5.77, 6.37, 16.45], [3.04, 0.0, 16.54], [3.04, 4.24, 16.54], [0.3, 2.12, 16.63], [3.4, 6.37, 17.3], [4.9, 3.66, 17.67], [4.9, 0.59, 17.67], [1.86, 3.66, 18.35], [1.86, 0.59, 18.35], [0.36, 6.37, 18.71], [3.34, 2.12, 19.38], [0.0, 0.0, 19.47], [0.0, 4.24, 19.47], [2.74, 6.37, 19.57], [5.71, 2.12, 20.24], [4.22, 4.83, 20.6], [4.22, 7.9, 20.6], [1.18, 4.86, 21.28], [1.18, 7.87, 21.27], [2.67, 2.12, 21.66], [5.77, 6.38, 22.29], [3.02, 0.02, 22.39], [3.02, 4.23, 22.39], [0.28, 2.12, 22.55], [3.4, 6.37, 23.11], [4.84, 3.63, 23.59], [4.9, 0.53, 23.53], [1.72, 3.64, 24.16], [1.73, 0.58, 24.18], [0.34, 6.35, 24.63], [3.26, 2.12, 25.23], [5.99, 8.46, 25.38], [6.01, 4.24, 25.38], [2.76, 6.41, 25.32], [5.64, 2.1, 26.02], [3.9, 4.57, 26.16], [3.85, 8.32, 26.1], [0.67, 0.42, 39.12], [4.72, 1.13, 37.93], [0.68, 0.43, 36.62], [4.72, 1.13, 35.35], [0.67, 0.42, 34.09], [4.72, 1.13, 32.8], [0.67, 0.42, 31.54], [4.72, 1.12, 30.26], [0.68, 0.38, 28.98], [4.71, 1.14, 27.8], [0.67, 4.67, 39.12], [4.72, 5.37, 37.93], [0.68, 4.67, 36.62], [4.72, 5.37, 35.35], [0.67, 4.67, 34.09], [4.73, 5.37, 32.81], [0.68, 4.65, 31.54], [4.74, 5.37, 30.26], [0.68, 4.6, 28.92], [4.72, 5.39, 27.8], [2.7, 1.84, 39.12], [0.68, 2.55, 37.93], [2.7, 1.84, 36.62], [0.67, 2.54, 35.35], [2.7, 1.84, 34.09], [0.67, 2.54, 32.81], [2.69, 1.85, 31.54], [0.67, 2.53, 30.25], [2.68, 1.89, 28.97], [0.74, 2.45, 27.64], [2.7, 6.08, 39.12], [0.68, 6.79, 37.93], [2.7, 6.08, 36.62], [0.67, 6.79, 35.35], [2.7, 6.08, 34.09], [0.68, 6.78, 32.82], [2.71, 6.09, 31.55], [0.68, 6.76, 30.31], [2.69, 6.12, 29.0], [0.69, 6.74, 27.81], [4.72, 3.25, 39.12], [2.7, 3.96, 37.93], [4.73, 3.25, 36.62], [2.7, 3.96, 35.35], [4.72, 3.25, 34.09], [2.7, 3.96, 32.81], [4.72, 3.25, 31.55], [2.69, 3.99, 30.25], [4.72, 3.24, 29.04], [2.65, 4.01, 27.66], [4.72, 7.5, 39.12], [2.7, 8.2, 37.93], [4.73, 7.5, 36.62], [2.7, 8.2, 35.35], [4.72, 7.5, 34.09], [2.7, 8.21, 32.81], [4.72, 7.5, 31.55], [2.69, 8.23, 30.26], [4.73, 7.49, 29.02], [2.64, 8.28, 27.69]], "relaxed_positions_A": [[2.26, 4.06, 6.97], [2.26, 0.18, 6.96], [0.55, 6.37, 7.38], [3.26, 2.12, 7.67], [0.22, 8.47, 7.83], [0.23, 4.27, 7.83], [2.94, 6.37, 7.49], [5.65, 2.12, 7.97], [4.31, 4.89, 8.86], [4.3, 7.84, 8.86], [1.01, 4.53, 9.78], [1.01, 8.21, 9.78], [2.72, 2.12, 9.91], [5.75, 6.36, 10.55], [3.07, 8.47, 10.64], [3.07, 4.26, 10.64], [0.36, 2.12, 10.82], [3.39, 6.37, 11.43], [4.9, 3.66, 11.8], [4.9, 0.59, 11.8], [1.86, 3.66, 12.48], [1.86, 0.59, 12.48], [0.36, 6.37, 12.84], [3.34, 2.12, 13.51], [0.0, 0.0, 13.61], [0.0, 4.24, 13.61], [2.74, 6.37, 13.7], [5.71, 2.12, 14.37], [4.22, 4.83, 14.73], [4.22, 7.9, 14.73], [1.18, 4.83, 15.41], [1.18, 7.9, 15.41], [2.67, 2.12, 15.78], [5.77, 6.37, 16.45], [3.04, 0.0, 16.54], [3.04, 4.24, 16.54], [0.3, 2.12, 16.63], [3.4, 6.37, 17.3], [4.9, 3.66, 17.67], [4.9, 0.59, 17.67], [1.86, 3.66, 18.35], [1.86, 0.59, 18.35], [0.36, 6.37, 18.71], [3.34, 2.12, 19.38], [0.0, 0.0, 19.47], [0.0, 4.24, 19.47], [2.74, 6.37, 19.57], [5.71, 2.12, 20.24], [4.22, 4.83, 20.6], [4.22, 7.9, 20.6], [1.18, 4.85, 21.27], [1.19, 7.89, 21.26], [2.68, 2.12, 21.65], [5.77, 6.39, 22.3], [3.02, 0.02, 22.39], [3.01, 4.23, 22.39], [0.28, 2.1, 22.54], [3.38, 6.36, 23.11], [4.84, 3.63, 23.59], [4.93, 0.47, 23.49], [1.73, 3.66, 24.17], [1.72, 0.6, 24.16], [0.33, 6.35, 24.63], [3.26, 2.13, 25.25], [5.98, 8.45, 25.37], [6.0, 4.24, 25.37], [2.77, 6.39, 25.33], [5.67, 2.09, 26.02], [3.9, 4.55, 26.19], [3.83, 8.34, 26.08], [0.68, 0.42, 39.19], [4.74, 1.13, 38.01], [0.69, 0.42, 36.7], [4.73, 1.13, 35.43], [0.68, 0.42, 34.17], [4.73, 1.13, 32.87], [0.68, 0.42, 31.59], [4.73, 1.12, 30.31], [0.7, 0.39, 29.0], [4.74, 1.15, 27.84], [0.68, 4.67, 39.19], [4.74, 5.37, 38.01], [0.69, 4.67, 36.7], [4.73, 5.37, 35.43], [0.68, 4.66, 34.17], [4.74, 5.37, 32.88], [0.69, 4.65, 31.6], [4.75, 5.36, 30.31], [0.7, 4.61, 28.95], [4.73, 5.39, 27.83], [2.71, 1.84, 39.19], [0.69, 2.54, 38.01], [2.71, 1.84, 36.7], [0.68, 2.54, 35.43], [2.71, 1.84, 34.17], [0.68, 2.54, 32.88], [2.7, 1.85, 31.6], [0.68, 2.53, 30.3], [2.69, 1.88, 28.99], [0.72, 2.47, 27.68], [2.71, 6.08, 39.19], [0.69, 6.79, 38.01], [2.71, 6.08, 36.7], [0.68, 6.79, 35.43], [2.71, 6.08, 34.17], [0.69, 6.78, 32.89], [2.71, 6.09, 31.6], [0.69, 6.76, 30.37], [2.71, 6.11, 29.04], [0.71, 6.75, 27.85], [4.73, 3.25, 39.19], [2.71, 3.96, 38.01], [4.74, 3.25, 36.7], [2.71, 3.96, 35.43], [4.73, 3.25, 34.17], [2.71, 3.96, 32.88], [4.74, 3.25, 31.61], [2.71, 3.98, 30.31], [4.73, 3.24, 29.06], [2.68, 3.99, 27.73], [4.73, 7.49, 39.19], [2.71, 8.2, 38.01], [4.74, 7.5, 36.7], [2.71, 8.2, 35.43], [4.73, 7.49, 34.17], [2.7, 8.21, 32.88], [4.73, 7.49, 31.61], [2.71, 8.22, 30.31], [4.74, 7.49, 29.04], [2.69, 8.26, 27.74]], "largest_force_eV_per_A": 0.025}, "notes_on_the_results": {"warnings": ["The method joins the film to the table's slab again only where under 0.5 J/m² of work is left, so this joined cell is the search's own, and may not be the lowest. A lower one would have a higher work, and could have another line-up and dipole.", "The comparison with measurements had each search's own bare slabs and joined cell, so it doesn't test a work that is found this way.", "The comparison with measurements had no search of the whole zone, and took every spin–orbit shift from r²SCAN, so it doesn't test how the edges of LaYO₃ are found here."]}, "run_times": ["structure search with the learned potential PET-MAD and D3 (130 atoms): 237 s on 16 vCPUs (AMD EPYC).", "r²SCAN+rVV10 potentials and edges of a bulk crystal in our DFT code (20 atoms): 8 s on 16 vCPUs (AMD EPYC).", "HSE06 band edges of a bulk crystal in our DFT code (20 atoms): 29 s on 60 vCPUs (AMD EPYC).", "r²SCAN+rVV10 relaxation of a slab in our DFT code, 3 runs (60 to 130 atoms): 39 to 1,401 s each on 16 vCPUs (AMD EPYC).", "r²SCAN+rVV10 single point of a slab in our DFT code, 3 runs (60 to 130 atoms): 58 to 532 s each on 16 vCPUs (AMD EPYC).", "r²SCAN+rVV10 single point of the table's slab in our DFT code (70 atoms): 83 s on 16 vCPUs (AMD EPYC).", "HSE06 band edges of LaYO₃, at listed points and over the zone, in our DFT code (20 atoms): 23 s on 16 vCPUs (AMD EPYC)."]}